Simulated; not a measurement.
{"series": "Local modes of C_O–F_O(+1) across hosts", "what_changes": "the host", "about": "These values are gathered from the members' own records, and the series may have further members that aren't given here. A pair of members is compared in the methods that have both. The methods disagree on it if two put it in opposite orders, each by more than any stated margin, and it's otherwise too close to tell if one is within that margin. Signs are counted likewise. A percentage is null where the mean size is within the margin. Agreement between methods doesn't show that they're right.", "quantities": [{"quantity": "the harmonic wavenumber of the highest local vibrational mode of the defect's light atoms and their neighbours, in cm⁻¹", "methods_and_checks": ["Plane-wave PAW DFT in VASP, by finite displacements, in cells of 64 to 224 sites. Each method relaxes the defect itself, on one fixed lattice. A mode counts as local only outside the host's phonon bands, so a defect with none may still vibrate faster than one whose mode lies in a gap between them. Another method's value is for the mode that is highest in r²SCAN, though it may not be that method's own highest. It's r²SCAN's value times their ratio, which may be from a smaller cell or fewer k-points. A small v is a vacancy. For modes of heavier atoms, r²SCAN passed a check against 45 measured lines in semiconductors, with none in an oxide. It found no mode for one. Its harmonic values of the rest were 2.0% off on average and 9% at worst, and its changes between defects in one host were 8% off, with the right sign in 269 of the 270 that were over 3%. HSE06 was about 2% off, and PBEsol and RPBE 3 to 4% too low."], "members": [{"member": "bixbyite In₂O₃", "note": "In r²SCAN it lies 14% above the host's phonon bands. The light atom with the largest share is C (74%), which is nearest to O at 1.58 Å and In at 2.12 Å.", "r²SCAN": 715.0, "HSE06": 760.0, "PBEsol": 743.0, "RPBE": 718.0}, {"member": "polar orthorhombic HfO₂", "note": "In r²SCAN it lies 5% above the host's phonon bands, but so near them that the longest longitudinal optical waves, which the cell lacks, may reach it. The light atom with the largest share is C (78%), which is nearest to O at 1.63 Å and Hf at 2.14 Å. Its form may be metastable in r²SCAN.", "r²SCAN": 826.0, "HSE06": 837.0, "PBEsol": 808.0, "RPBE": 823.0}], "agreement": {"margin": 10.0, "all methods": {"on_each_member's_sign": {"agree": 2, "disagree": 0}, "on_each_pair's_order": {"agree": 1, "disagree": 0}}, "HSE06 against r²SCAN": {"on_each_member's_sign": {"agree": 2, "disagree": 0}, "on_each_pair's_order": {"agree": 1, "disagree": 0}, "mean_difference": 28.0, "mean_absolute_difference_as_percent_of_the_mean_size": 3.6, "mean_absolute_difference_in_changes_between_members_as_percent_of_their_mean_size": 30.6}, "PBEsol against r²SCAN": {"on_each_member's_sign": {"agree": 2, "disagree": 0}, "on_each_pair's_order": {"agree": 1, "disagree": 0}, "mean_difference": 5.0, "mean_absolute_difference_as_percent_of_the_mean_size": 3.0, "mean_absolute_difference_in_changes_between_members_as_percent_of_their_mean_size": 41.4}, "RPBE against r²SCAN": {"on_each_member's_sign": {"agree": 2, "disagree": 0}, "on_each_pair's_order": {"agree": 1, "disagree": 0}, "mean_difference": 0.0, "mean_absolute_difference_as_percent_of_the_mean_size": 0.4, "mean_absolute_difference_in_changes_between_members_as_percent_of_their_mean_size": 5.4}}}]}